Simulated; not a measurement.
{"property": "ideal tensile strength", "host": "BAs", "host_structure": "zinc-blende", "load": "tension along [1 1 1]", "hydrostatic_pressure_GPa": 8, "series": ["The ideal strength of zinc-blende BAs in tension along [1 1 1], by pressure"], "definition": "The crystal is stretched along [1 1 1], which is z, with its atoms and the other five stresses relaxed. The x axis is along [1 -1 0]. The pressure, which is negative in tension, is applied first and kept. Strains are from that state, and stresses are beyond it. The ideal strength is the first peak of the true stress against the engineering strain, along a path that keeps the cell's periodicity and the symmetry that the load leaves. It is an upper bound for a crystal with no defects, and real ones usually fail far below it.", "method": "r²SCAN, PBEsol and RPBE each relaxed the crystal and followed its own path, in VASP 6.6.1 (a patched build), in a cell of 2 atoms with 10,648 k-points and Gaussian smearing of 0.1 eV. All values are from plane waves to 600 eV and the PAW datasets B_GW and As_d. Stresses were corrected for the basis's Pulay stress. An optimiser of ours relaxed whatever the load's symmetry leaves free, until what was left should change the stress by about 1% or 0.02 GPa, though a point, even the peak, can be some 6% high where the crystal is about to give way. The highest point was then nudged, within that symmetry, and relaxed again more tightly. A fall of under 2% or 0.03 GPa isn't counted as a peak. The peak is the highest calculated point, so its strain can be off by half a step, and its stress can be about 2% low. HSE06 is a single point at r²SCAN's peak, on 216 k-points. Its stress is the slope of its energy along that path, with r²SCAN's change to the finer mesh added, so it only estimates its own peak. The runs had no spin, and at the highest stress a start from parallel moments found no lower state. r²SCAN's path was tested near its highest stress, and further back if it was unstable there. The test took the phonons by finite displacements (Phonopy), at the 16 wavevectors of a supercell of 32 atoms with 108 k-points, and long waves in every direction from the elastic constants under that stress. It misses instabilities at other wavevectors, and any that has healed by that strain. Wavevectors are in the conventional cell's reciprocal vectors. Gaps are those on the k-mesh. There is no spin–orbit coupling, zero-point motion or temperature.", "known_errors": "Values of this sort haven't been checked against measurements. In a sample of cases, a finer k-mesh with less smearing moved most peaks by under 1%, but several metals' by up to 7%. Where a curve pauses, the mesh can also decide whether that pause counts as the first peak, and so change the value severalfold. Single points in a second code, our DFT code, on the same structures gave most peak stresses within 2%, and all over 1 GPa within 6%. Where PBEsol's peak was estimated in the same way as HSE06's, as a test, it missed that functional's own by 1% at the median, but by over 10% in a few cases.", "peak_stress_GPa": {"r2SCAN": 37.2, "PBEsol": 38.5, "RPBE": 33.8, "HSE06": 40.2}, "agreement": "The methods span 6.4 GPa, or 17% of their mean size.", "strain_at_the_peak_percent": {"r2SCAN": 17.5, "PBEsol": 17.5, "RPBE": 16.6}, "how_the_path_ends": {"r2SCAN, PBEsol and RPBE": "The stress passes through a smooth peak."}, "earlier_instability": "In r²SCAN no tested phonon or long wave is clearly unstable at a strain of 15.0%, where the stress is 99% of its highest.", "unstrained_crystal": {"space_group": "F-43m (216)", "conventional_cell_to_which_the_indices_refer": {"r2SCAN": {"a_ang": 4.704}, "PBEsol": {"a_ang": 4.686}, "RPBE": {"a_ang": 4.748}}, "structure_r2SCAN": {"cell_ang": [[-1.663, -0.96, 2.716], [1.663, -0.96, 2.716], [0.0, 1.921, 2.716]], "atoms_ang": ["B 0.000 0.000 0.000", "As 0.000 0.000 2.037"]}}, "path_r2SCAN": {"columns": ["strain_percent", "stress_GPa", "enthalpy_meV_per_atom", "volume_change_percent", "strain_along_x_percent", "strain_along_y_percent", "the_B–As_bond_that_stretches_most_ang", "gap_eV"], "rows": ["0.0 | 0.0 | 0.0 | 0.0 | 0.0 | 0.0 | 2.037 | 1.31", "1.0 | 3.82 | 1.6 | 0.8 | -0.1 | -0.1 | 2.052 | 1.28", "2.5 | 9.22 | 9.5 | 1.9 | -0.3 | -0.3 | 2.075 | 1.22", "5.0 | 17.4 | 36.5 | 3.9 | -0.5 | -0.5 | 2.117 | 1.08", "7.5 | 24.4 | 78.7 | 6.0 | -0.7 | -0.7 | 2.164 | 0.93", "10.0 | 30.1 | 133.4 | 8.2 | -0.8 | -0.8 | 2.217 | 0.81", "12.5 | 34.3 | 197.8 | 10.4 | -0.9 | -0.9 | 2.278 | 0.76", "15.0 | 36.8 | 268.8 | 12.7 | -1.0 | -1.0 | 2.347 | 0.34", "17.5 | 37.2 | 342.7 | 15.0 | -1.1 | -1.1 | 2.428 | 0.0", "18.8 | 36.5 | 379.3 | 16.2 | -1.1 | -1.1 | 2.472 | 0.0", "20.0 | 35.4 | 414.7 | 17.4 | -1.1 | -1.1 | 2.52 | 0.13"]}, "tests_of_stability_r2SCAN": {"columns": ["strain_percent", "lowest_phonon", "stiffness_of_the_softest_long_wave_GPa"], "rows": ["15.0 | 4.50 THz at q = (0.5, 0.5, 0) | 58.6"]}, "path_PBEsol_strain_percent_and_stress_GPa": "0.0 0.02; 1.0 3.7; 2.5 8.96; 5.0 17.0; 7.5 24.0; 10.0 29.9; 12.5 34.4; 15.0 37.4; 17.5 38.5; 20.0 37.7; 22.5 32.7", "path_RPBE_strain_percent_and_stress_GPa": "0.0 0.01; 1.0 3.48; 2.5 8.43; 5.0 15.9; 7.5 22.2; 10.0 27.4; 12.5 31.2; 15.0 33.5; 16.6 33.8; 17.5 33.8; 18.8 33.0; 20.0 31.3", "at_the_highest_stress_r2SCAN": {"space_group": "R3m (160)", "stresses_xx_yy_zz_yz_xz_xy_GPa_tension_positive": [0.0, 0.0, 37.2, 0.0, 0.0, 0.0], "bonds_in_the_cell_with_their_lengths_unstrained_and_here_ang": ["1 B–As: 2.04 to 2.43", "3 B–As: 2.04 to 2.05"], "structure": {"cell_ang": [[-1.646, -0.95, 3.191], [1.646, -0.95, 3.191], [0.0, 1.9, 3.191]], "atoms_ang": ["B 0.000 0.000 -0.017", "As 0.000 0.000 2.411"]}}, "gaps_there_on_HSE06's_mesh_eV": {"HSE06": 0.55, "r2SCAN": 0.05}, "run_times": ["r²SCAN relaxation of the crystal, in VASP, 2 runs (2 atoms): 56 to 215 s each on 16 vCPUs (AMD EPYC, Intel Xeon).", "r²SCAN relaxations along the path, in VASP (2 atoms): 1,177 s on 16 vCPUs (AMD EPYC).", "r²SCAN single point at the peak, and a trial of moments, in VASP (2 atoms): 241 s on 16 vCPUs (Intel Xeon).", "HSE06 single point at the peak, in VASP (2 atoms): 244 s on 32 vCPUs (AMD EPYC).", "r²SCAN single point at the peak, in VASP (2 atoms): 12 s on 16 vCPUs (Intel Xeon).", "r²SCAN phonons and stiffness of the unstrained crystal, in VASP (32 atoms): 1,911 s on 32 vCPUs (AMD EPYC).", "r²SCAN phonons and stiffness of the strained crystal, in VASP (32 atoms): 2,576 s on 32 vCPUs (AMD EPYC).", "PBEsol relaxation of the crystal, in VASP (2 atoms): 26 s on 16 vCPUs (AMD EPYC).", "PBEsol relaxations along the path, in VASP (2 atoms): 376 s on 16 vCPUs (AMD EPYC).", "RPBE relaxation of the crystal, in VASP (2 atoms): 25 s on 16 vCPUs (Intel Xeon).", "RPBE relaxations along the path, in VASP (2 atoms): 423 s on 16 vCPUs (AMD EPYC)."]}